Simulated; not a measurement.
{"property": "nucleation of a metal on a surface: a small cluster, flat against heaped", "metal": "Zn", "atoms": 6, "substrate": "bare wurtzite ZnO(10-10)", "series": ["Zn clusters on bare wurtzite ZnO(10-10), by the number of atoms", "Clusters of 6 atoms on bare wurtzite ZnO(10-10), by the metal", "Clusters of 6 Zn atoms, by the substrate"], "slab": "The slab was cut from the bulk crystal, with 4 bilayers, of which the lowest 2 are held. Its back is bare and relaxed. Its cell has 128 atoms.", "method": "Plane-wave PAW DFT, with a dipole correction, a 2×2 k-mesh shifted off Γ and 0.03 eV of Gaussian smearing, from which the energies are extrapolated to none. r²SCAN+rVV10 (cutoff 570 eV) chose the structures. PBEsol (510 eV) and rev-vdW-DF2 (510 eV) relaxed those again wherever they give a value, with no wider search. All are on r²SCAN+rVV10's lattice. HSE06+D3(BJ) (510 eV) gives single points on r²SCAN+rVV10's structures. In the DFT code each final energy had a search for lower electronic states with collinear spins, which doesn't try every magnetic order. There is no spin–orbit, zero-point or thermal term, and no vibrations were calculated. The free atom is in each method's lowest state, which needn't be the real atom's.", "search": "The learned potentials PET-MAD-S v1.6.0 and PET-OMat-S v1.0.0 (with D3) and a third one relaxed 550 random, grown and altered starts, and any that split or came within 4.3 Å of its periodic image was dropped. r²SCAN+rVV10 at 450 eV on a 1×1 k-mesh shifted off Γ began to relax 22 of their low structures, and went on with 6, of which 4 had the full settings. A potential also chose some of the relaxations' steps, but every structure here ends on DFT's own forces (at most 0.06 eV/Å, or 0.08 in the other relaxed methods).", "definitions": "A cluster is heaped if an atom sits on top of others, or stands over 1.2 Å above one and clearly further from the slab, so an upright one counts. Any other is called flat, and can be tilted, puckered or even three-dimensional. Either may be a saddle. One under which a bond of the slab has parted counts apart, as reacted. Reactions, alloying and defects weren't searched for. But for their difference, the energies are of the lower of flat and heaped, and a positive binding is a gain.", "known_errors": "This method missed our own marks against measurements. In r²SCAN+rVV10, dimers' binding on metals had a median error of 47% (0.09 eV; always guessing the measured median gives 34%), too strong in 6 of 14, with the right sign in 10 of 11 changes over 0.1 eV. Lone atoms' binding, nearly all on metals, had a median error of 26% (0.53 eV; always guessing the measured median gives 15%), too strong in 21 of 26, with the right sign in 48 of 62 changes over 0.1 eV. Whether the flat cluster of six is the lower gave the observed wetting in 50 of 59 pairs, and wrongly said 'wets' in 9 and 'does not wet' in 0, while guessing that metals alone are wetted gets 50. No nitride, silica or passivated face was among these. A search of twice the effort from another seed, on 25 random pairs of this sort, ended over 0.1 eV lower for 8 of 129 structures and as much higher for 1 (by at most 1.2 eV, or 11% of that one's binding against free atoms). It found 6 forms that the first hadn't, and missed 3. With a denser mesh (and a metal one layer thicker) or a wider sheet, the binding per atom of 12 clusters of four against free atoms moved by at most 0.09 eV (2%). Heaped less flat moved by at most 0.11 eV (10% of its mean size), but for one case whose new search missed the lowest heap, by 2.0 eV.", "doubts": ["Some of these results are doubtful; see the notes after them."], "energies_eV": {"heaped less flat, for the whole cluster (positive if flat is lower)": {"r²SCAN+rVV10": 0.0, "PBEsol": 0.06, "rev-vdW-DF2": -0.01, "HSE06+D3(BJ)": 0.0}, "binding per atom, against lone adatoms": {"r²SCAN+rVV10": 0.12, "PBEsol": 0.16, "rev-vdW-DF2": 0.01, "HSE06+D3(BJ)": 0.09}, "binding of the last atom, against a lone adatom": {"r²SCAN+rVV10": 0.12, "PBEsol": 0.22, "rev-vdW-DF2": 0.13}, "energy per atom over the bulk metal": {"r²SCAN+rVV10": 0.48, "PBEsol": 0.51, "rev-vdW-DF2": 0.3}, "binding per atom, against free atoms": {"r²SCAN+rVV10": 1.21, "PBEsol": 1.07, "rev-vdW-DF2": 0.8, "HSE06+D3(BJ)": 1.01}, "binding against two clusters, of 4 and 2 atoms": {"r²SCAN+rVV10": 0.6, "PBEsol": 0.46, "HSE06+D3(BJ)": 0.62}, "binding against two clusters, of 3 and 3 atoms": {"r²SCAN+rVV10": 1.04, "PBEsol": 1.08, "rev-vdW-DF2": 0.5}}, "agreement_on_the_sign": {"heaped less flat, for the whole cluster (positive if flat is lower)": "too close to tell, as a value is within 0.05 eV of zero", "binding per atom, against lone adatoms": "too close to tell, as a value is within 0.04 eV of zero"}, "structures_in_r²SCAN+rVV10": {"surface_cell_ang": [[12.9, 0.0], [0.0, 10.39]], "flat": {"shape": "planar", "raised_atoms": 0, "distances_between_neighbours_ang": [2.42, 2.44, 2.47, 2.48, 2.54, 2.54], "each_atom's_nearest_in_the_slab_ang": ["O 1.96", "Zn 2.54, Zn 2.56", "O 2.14", "O 2.04", "O 1.99", "O 1.99"], "heights_over_the_clean_slab's_highest_atom_but_H_ang": [1.66, 2.13, 2.02, 1.6, 1.71, 1.78], "largest_move_of_a_slab_atom_but_H_ang": 0.63, "bader_charge_e": 1.55, "atoms'_Hirshfeld_moments_muB": [0.0, 0.0, 0.0, 0.0, 0.0, 0.0], "moment_of_the_cell_muB": 0.0, "highest_filled_and_lowest_empty_level_on_the_mesh_from_the_vacuum_eV": [-4.33, -3.86], "binding_within_the_cluster_lifted_off_and_frozen_eV": 0.97, "binding_of_that_frozen_cluster_to_the_slab_eV": 6.3, "distance_to_its_periodic_image_ang": 5.2, "atoms_from_its_middle_ang": ["Zn -1.92 -2.62 -0.15", "Zn -0.66 -0.60 0.31", "Zn 0.61 1.52 0.20", "Zn -1.67 2.58 -0.22", "Zn 0.62 -2.68 -0.11", "Zn 3.02 1.80 -0.04"], "nearest_slab_atoms_ang": ["O -2.26 -3.78 -1.69", "O 0.93 -3.73 -1.77", "O 4.09 1.52 -1.69", "O -2.28 1.47 -1.82", "O 0.91 1.50 -1.92", "Zn -2.23 4.63 -1.59", "Zn -2.24 -0.48 -1.67", "Zn 0.87 -0.48 -1.74", "Zn 2.52 2.12 -2.79", "Zn -0.71 2.08 -2.82", "Zn -0.72 -3.09 -2.77", "O -0.71 4.07 -2.80", "O -0.68 -1.14 -2.82", "Zn -3.88 -3.10 -2.63", "Zn 4.14 -0.35 -2.14", "Zn 2.56 -3.02 -2.68", "Zn -3.92 2.13 -2.63"]}, "heaped": {"shape": "three-dimensional", "raised_atoms": 1, "distances_between_neighbours_ang": [2.39, 2.39, 2.44, 2.5, 2.5, 2.62, 3.15], "each_atom's_nearest_in_the_slab_ang": ["O 2.01", "O 1.93", "O 2.02", "O 1.93", "O 3.35", "Zn 2.56, Zn 2.56"], "heights_over_the_clean_slab's_highest_atom_but_H_ang": [1.57, 1.65, 1.57, 1.65, 2.96, 2.15], "largest_move_of_a_slab_atom_but_H_ang": 0.53, "bader_charge_e": 1.28, "atoms'_Hirshfeld_moments_muB": [0.0, 0.0, 0.0, 0.0, 0.0, 0.0], "moment_of_the_cell_muB": 0.0, "highest_filled_and_lowest_empty_level_on_the_mesh_from_the_vacuum_eV": [-4.64, -3.81], "binding_within_the_cluster_lifted_off_and_frozen_eV": 1.18, "binding_of_that_frozen_cluster_to_the_slab_eV": 6.08, "distance_to_its_periodic_image_ang": 4.8, "atoms_from_its_middle_ang": ["Zn 1.58 2.70 -0.35", "Zn -1.31 -2.90 -0.27", "Zn -1.58 2.71 -0.35", "Zn 1.31 -2.90 -0.27", "Zn 0.00 1.35 1.03", "Zn 0.00 -0.96 0.22"], "nearest_slab_atoms_ang": ["O 1.61 -3.84 -1.93", "O -1.61 -3.84 -1.94", "O 1.61 1.42 -1.91", "O -1.61 1.42 -1.90", "Zn -1.61 4.62 -1.88", "Zn 1.61 4.62 -1.88", "Zn 1.55 -0.53 -1.77", "Zn -1.55 -0.53 -1.78", "Zn 0.00 -3.17 -2.92", "Zn 3.24 2.05 -2.81", "Zn -3.24 2.05 -2.81", "Zn 0.00 2.04 -2.87", "O 0.00 -1.21 -2.89", "Zn -3.25 -3.13 -2.81", "Zn 3.24 -3.13 -2.81", "O 0.00 4.03 -2.89", "O -3.20 4.03 -2.90", "O 3.20 4.03 -2.90"]}}, "states_in_HSE06+D3(BJ)": {"flat": {"moment_of_the_cell_muB": 0.0, "highest_filled_and_lowest_empty_level_on_the_mesh_from_the_vacuum_eV": [-4.2, -3.58]}, "heaped": {"moment_of_the_cell_muB": 0.0, "highest_filled_and_lowest_empty_level_on_the_mesh_from_the_vacuum_eV": [-4.58, -3.4]}, "clean slab": {"band_edges_from_the_vacuum_on_a_2x2_mesh_through_Gamma_eV": [-6.7, -4.17]}, "D3's_part_of_heaped_less_flat_which_can_jump_with_coordination_eV": 0.04}, "lone_adatom": {"binding_against_the_free_atom_eV": {"r²SCAN+rVV10": 1.09, "PBEsol": 0.91, "rev-vdW-DF2": 0.79, "HSE06+D3(BJ)": 0.93}, "in_r²SCAN+rVV10": {"each_atom's_nearest_in_the_slab_ang": ["O 2.00"], "heights_over_the_clean_slab's_highest_atom_but_H_ang": [1.49], "largest_move_of_a_slab_atom_but_H_ang": 0.47, "bader_charge_e": 0.32, "atoms'_Hirshfeld_moments_muB": [0.0], "moment_of_the_cell_muB": 0.0, "highest_filled_and_lowest_empty_level_on_the_mesh_from_the_vacuum_eV": [-5.59, -4.01]}}, "free_atom's_unpaired_electrons": {"r²SCAN+rVV10": 0.0, "PBEsol": 0.0, "rev-vdW-DF2": 0.0, "HSE06+D3(BJ)": 0.0}, "bulk_metal_cohesive_energy_eV": {"r²SCAN+rVV10": 1.69, "PBEsol": 1.58, "rev-vdW-DF2": 1.1}, "clean_slab_in_r²SCAN+rVV10": {"band_edges_from_the_vacuum_on_a_2x2_mesh_through_Gamma_eV": [-5.91, -4.65]}, "other_runs": "Those of the lone adatom, the clean slab and the other references are in this pair's record of two atoms, and each smaller cluster's in its own.", "notes_on_the_results": {"doubts": ["With 6 Zn a learned potential gave a lower structure that came too near its periodic image, such as an endless chain, so a larger cell may hold a lower and longer shape."]}, "run_times": ["relaxations with a learned potential, and not DFT, 5 runs (134 atoms): 1 to 29 s each on one shared H100.", "search for a cluster's structures on the learned potential PET-MAD-S v1.6.0 (134 atoms): 733 s on 8 vCPUs (Intel Xeon).", "search for a cluster's structures on the learned potential PET-OMat-S v1.0.0 (134 atoms): 1,017 s on 8 vCPUs (AMD EPYC).", "r²SCAN+rVV10 points of a first look at a cluster, in the DFT code, 11 runs (134 atoms): 11 to 24 s each on one H100.", "r²SCAN+rVV10 points of a first look at a cluster (first steps chosen on PET-MAD-S v1.6.0, corrected to them), in the DFT code, 5 runs (134 atoms): 20 to 33 s each on one H100.", "r²SCAN+rVV10 points of a first look at a cluster (first steps chosen on PET-OMat-S v1.0.0, corrected to them), in the DFT code, 6 runs (134 atoms): 16 to 23 s each on one H100.", "r²SCAN+rVV10 points that relax a cluster, in the DFT code, 3 runs (134 atoms): 10 to 14 s each on one H100.", "r²SCAN+rVV10 points that relax a cluster (first steps chosen on PET-OMat-S v1.0.0, corrected to them), in the DFT code, 3 runs (134 atoms): 14 to 25 s each on one H100.", "r²SCAN+rVV10 points that relax a cluster, with the search for lower states, in the DFT code, 2 runs (134 atoms): 23 to 27 s each on one H100.", "r²SCAN+rVV10 points that relax a cluster, with the search for lower states (first steps chosen on PET-OMat-S v1.0.0, corrected to them), in the DFT code, 2 runs (134 atoms): 27 to 30 s each on one H100.", "PBEsol points that relax a cluster, with the search for lower states, in the DFT code (134 atoms): 18 s on one H100.", "rev-vdW-DF2 points that relax a cluster, with the search for lower states, in the DFT code (134 atoms): 21 s on one H100.", "HSE06+D3(BJ) single point of a cluster on its slab, with the search for lower states, in the DFT code, 2 runs (134 atoms): 64 to 72 s each on one H100.", "r²SCAN+rVV10 single points of a cluster lifted off its slab, with the search for lower states, in the DFT code, 2 runs (6 atoms): 10 to 11 s each on one H100.", "PBEsol points that relax a cluster, with the search for lower states (first steps chosen on PET-OMat-S v1.0.0, corrected to them), in the DFT code (134 atoms): 23 s on one H100.", "rev-vdW-DF2 points that relax a cluster, with the search for lower states (first steps chosen on PET-OMat-S v1.0.0, corrected to them), in the DFT code (134 atoms): 25 s on one H100."]}